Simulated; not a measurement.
{"formula": "Fe6GaGe", "space_group": "P4/mmm", "property": "phonon spectrum", "method": {"name": "harmonic phonons by finite displacements in r²SCAN", "program": "The DFT code for the forces and phonopy 4.13 for the interpolation, with our own scripts for the force constants and sums", "known_error": "In our tests on crystals that r²SCAN makes magnetic metals, the highest optical frequency at Γ, without any longitudinal shift, was typically 4% from the measured one and at worst 19% (12 crystals), but it gave a stable ferromagnet (hcp Co) a large imaginary mode in two programs."}, "notes": ["The force constants are from frozen waves at 10 distinct wavevectors, on a superlattice that is at least 14 Å across.", "The electrons are smeared by 0.15 eV, which weakens any anomaly that comes from the Fermi surface.", "The sums over the modes are given whether or not the crystal survives to each temperature, and leave out anharmonicity, thermal expansion, the electrons' part and the spins' part.", "The k-points can move a metal's low modes far: in our tests a denser mesh raised one by half in one metal, and made a large imaginary one real in another.", "An instability that the Fermi surface causes between the calculated wavevectors could be missed, as could a weak one to a uniform strain.", "The Debye temperature is that of a Debye spectrum with the same mean frequency, and can lie far from the usual one, which rests on the sound waves.", "The dispersion's lines are in the reciprocal axes of the conventional cell, and run from Γ up to the wave that doubles the primitive cell. A point with * is interpolated, which is least sure for the lowest branches, and can make a real mode imaginary.", "The remaining notes are on the crystal's structure and ground state.", "r²SCAN can give a metal moments that are too large, or that the real one lacks, and can choose the wrong order."], "caution": "The crystal's structure or ground state is in some doubt; see the notes after the results.", "structure": {"cell": {"a": 3.649, "c": 7.276}, "sites": [["Fe", "1a", 0, 0, 0], ["Fe", "1b", 0, 0, 0.5], ["Fe", "4i", 0, 0.5, 0.2503], ["Ga", "1c", 0.5, 0.5, 0], ["Ge", "1d", 0.5, 0.5, 0.5]], "relaxed_in": "r²SCAN", "starting_structure": "a guess, made by putting other elements into another crystal's structure, and relaxing or resizing it with learned potentials"}, "values": {"has_imaginary_modes": false, "highest_frequency_cm-1": 314, "optical_frequencies_at_gamma_cm-1": [154, 154, 162, 162, 188, 198, 198, 199, 203, 208, 225, 236, 236, 237, 255, 255, 265, 265, 306, 306, 307], "frequencies_at_zone_boundary_cm-1": {"Z": [86, 86, 87, 87, 109, 114, 192, 192, 196, 196, 196, 200, 220, 226, 234, 234, 242, 242, 275, 283, 292, 292, 293, 293], "X": [121, 139, 140, 152, 154, 154, 160, 162, 188, 190, 200, 208, 209, 225, 226, 226, 252, 257, 257, 263, 263, 265, 265, 274], "R": [121, 122, 136, 137, 162, 168, 175, 176, 179, 180, 189, 190, 227, 228, 244, 247, 247, 248, 249, 251, 259, 262, 267, 272], "M": [123, 132, 134, 140, 140, 140, 144, 144, 155, 169, 169, 170, 190, 209, 226, 226, 251, 262, 262, 273, 294, 314, 314, 314], "A": [131, 131, 141, 141, 146, 146, 159, 162, 165, 166, 166, 169, 190, 190, 190, 190, 278, 278, 294, 294, 295, 295, 298, 299]}, "dispersion_cm-1": {"(ζ, 0, 0)": {"ζ = 0": [0, 0, 0, 154, 154, 162, 162, 188, 198, 198, 199, 203, 208, 225, 236, 236, 237, 255, 255, 265, 265, 306, 306, 307], "ζ = 1/8*": [44, 44, 58, 144, 147, 157, 166, 193, 197, 197, 199, 204, 207, 232, 233, 236, 237, 253, 257, 261, 266, 299, 302, 303], "ζ = 1/4*": [86, 87, 112, 122, 137, 166, 177, 178, 187, 192, 193, 197, 223, 228, 238, 240, 246, 247, 250, 260, 269, 280, 292, 293], "ζ = 3/8*": [115, 124, 126, 135, 156, 160, 167, 178, 180, 181, 195, 197, 213, 235, 235, 245, 246, 248, 250, 259, 263, 272, 278, 278], "ζ = 1/2": [121, 139, 140, 152, 154, 154, 160, 162, 188, 190, 200, 208, 209, 225, 226, 226, 252, 257, 257, 263, 263, 265, 265, 274]}, "(ζ, ζ, 0)": {"ζ = 0": [0, 0, 0, 154, 154, 162, 162, 188, 198, 198, 199, 203, 208, 225, 236, 236, 237, 255, 255, 265, 265, 306, 306, 307], "ζ = 1/8*": [33, 61, 95, 141, 149, 151, 160, 189, 193, 198, 199, 202, 219, 233, 233, 233, 236, 243, 255, 265, 273, 295, 297, 300], "ζ = 1/4": [67, 119, 131, 145, 149, 157, 166, 173, 180, 185, 188, 198, 205, 213, 215, 232, 242, 257, 275, 276, 280, 280, 286, 290], "ζ = 3/8*": [102, 133, 141, 145, 146, 150, 155, 156, 166, 172, 175, 181, 181, 200, 227, 232, 251, 257, 265, 272, 285, 303, 305, 307], "ζ = 1/2": [123, 132, 134, 140, 140, 140, 144, 144, 155, 169, 169, 170, 190, 209, 226, 226, 251, 262, 262, 273, 294, 314, 314, 314]}, "(0, 0, ζ)": {"ζ = 0": [0, 0, 0, 154, 154, 162, 162, 188, 198, 198, 199, 203, 208, 225, 236, 236, 237, 255, 255, 265, 265, 306, 306, 307], "ζ = 1/8*": [22, 22, 29, 143, 143, 171, 171, 179, 198, 198, 198, 202, 210, 234, 236, 236, 236, 252, 252, 270, 270, 305, 305, 305], "ζ = 1/4*": [43, 43, 58, 126, 126, 159, 181, 181, 197, 198, 198, 201, 213, 233, 235, 235, 247, 247, 250, 277, 277, 300, 302, 302], "ζ = 3/8*": [65, 65, 85, 107, 107, 136, 189, 189, 196, 197, 197, 200, 217, 229, 234, 234, 243, 243, 265, 285, 285, 291, 298, 298], "ζ = 1/2": [86, 86, 87, 87, 109, 114, 192, 192, 196, 196, 196, 200, 220, 226, 234, 234, 242, 242, 275, 283, 292, 292, 293, 293]}}, "density_of_states": {"bin_width_cm-1": 20, "percent_of_modes": [0, 0, 1, 1, 2, 4, 6, 10, 12, 14, 8, 11, 6, 12, 11, 2]}, "mean_frequency_cm-1": 204, "mean_frequency_by_element_cm-1": {"Fe": 210, "Ga": 190, "Ge": 183}, "debye_temperature_of_the_mean_frequency_K": 392, "widest_gap_cm-1": 0, "zero_point_energy_meV_per_atom": 38.0, "vibrational_free_energy_meV_per_atom": {"50 K": 38, "100 K": 36, "200 K": 22, "298 K": -2, "600 K": -117, "1000 K": -329}, "vibrational_entropy_J_per_K_mol_atoms": {"50 K": 1.3, "100 K": 6.9, "200 K": 18.9, "298 K": 27.6, "600 K": 44.3, "1000 K": 56.9}, "isochoric_heat_capacity_J_per_K_mol_atoms": {"50 K": 3.8, "100 K": 12.9, "200 K": 20.7, "298 K": 22.9, "600 K": 24.4, "1000 K": 24.7}, "isochoric_specific_heat_at_298_K_J_per_g_K": 0.384, "mean_on_site_force_constant_N_per_m": {"Fe": 157, "Ga": 162, "Ge": 158}, "rms_displacement_along_one_axis_at_298_K_Å": {"Fe": 0.07, "Ga": 0.069, "Ge": 0.069}, "rms_displacement_along_one_axis_at_0_K_Å": {"Fe": 0.04, "Ga": 0.038, "Ge": 0.038}, "rms_displacement_by_axis_at_298_K_Å": {"Fe": {"c": 0.07, "perpendicular to c": 0.07}, "Ga": {"c": 0.068, "perpendicular to c": 0.069}, "Ge": {"c": 0.069, "perpendicular to c": 0.068}}}, "ground_state": {"method": "r²SCAN", "program": "dft", "energy_above_hull_meV_per_atom": 0, "magnetic_order": "ferromagnetic"}, "notes_on_the_results": {"notes": ["The zone's boundary is listed only where a wave doubles the cell. The softest mode there has 68% of its kinetic energy on Fe and 32% on Ga, and moves the atoms mostly perpendicular to c.", "The spectrum has no gap wider than 6 cm⁻¹.", "The forces are those of its calculated ferromagnetic order at 0 K.", "The remaining notes are on the crystal's structure and ground state.", "Learned potentials relaxed some other structures of this formula and put them higher, and DFT didn't calculate them, so one may still be lower."]}, "run_times": {"this_property": ["r²SCAN single point (8 atoms, 1,024 k-points, spin-polarised): 56 s on 4 vCPUs (Intel Xeon).", "r²SCAN single point, 49 runs (spin-polarised): from 54 s (8 atoms, 1,024 k-points) to 13 min (32 atoms, 256 k-points) on 16 vCPUs, summing to 4.2 h.", "phonopy, phonon spectrum and thermal properties from given force constants (8 atoms): 2 s on 4 vCPUs (AMD EPYC).", "phonopy, phonon density of states from given force constants (8 atoms): 2 s on 4 vCPUs (AMD EPYC).", "phonopy, phonon dispersion from given force constants (8 atoms): 2 s on 4 vCPUs (AMD EPYC).", "Together these used 67 vCPU-hours."]}}